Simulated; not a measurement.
{"formula": "Ca8P5Br", "space_group": "I-4", "property": "elastic stiffness", "method": {"name": "r²SCAN, from the stresses under strains of about 1% with the atoms relaxed, at 0 K", "program": "dft", "known_error": "In our tests of r²SCAN on semiconductors and insulators without moments, the bulk modulus was typically 6% from the measured one (167 crystals), and the shear modulus 4%, mostly too high (57)."}, "notes": ["The constants are the independent ones, in Voigt's notation, with x along a and y in the plane of a and b.", "The first three moduli are a polycrystal's, as Hill's means of Reuss's and Voigt's bounds, and they give the sound speeds and the Debye temperature. The hydrostatic bulk modulus is a single crystal's, in the limit of zero pressure. The minimum conductivity is Cahill's estimate of what vibrations alone would carry in the same solid fully disordered, at high temperature, and isn't the crystal's.", "An elastically stable crystal can still have unstable vibrations.", "The remaining notes are on the crystal's structure and ground state.", "The gap in r²SCAN is typically 20 to 30% too narrow, by our tests."], "values": {"bulk_modulus_GPa": 47.6, "shear_modulus_GPa": 30.4, "young_modulus_GPa": 75.1, "poisson_ratio": 0.24, "elastically_stable": true, "elastic_constants_GPa": {"C11": 98.5, "C12": 21.5, "C13": 20.8, "C33": 105, "C44": 26.9, "C66": 22.8, "C16": 4.5}, "density_g_per_cm3": 2.72, "hydrostatic_bulk_modulus_GPa": 47.6, "bulk_modulus_bounds_GPa": [47.6, 47.6], "shear_modulus_bounds_GPa": [29.5, 31.3], "universal_anisotropy_index": 0.31, "bulk_over_shear_modulus": 1.57, "young_moduli_along_x_y_z_GPa": [89.9, 89.9, 98.0], "linear_compressibilities_along_x_y_z_per_TPa": [7.18, 7.18, 6.67], "longitudinal_sound_speed_km_per_s": 5.69, "transverse_sound_speed_km_per_s": 3.34, "mean_sound_speed_km_per_s": 3.7, "debye_temperature_K": 381, "minimum_lattice_thermal_conductivity_W_per_m_K": 0.82}, "structure": {"cell": {"a": 8.803, "c": 8.749}, "sites": [["Ca", "8g", 0.0691, 0.3081, 0.9292], ["Ca", "8g", 0.0736, 0.1671, 0.3085], ["P", "2a", 0, 0, 0], ["P", "8g", 0.1341, 0.248, 0.6194], ["Br", "2c", 0, 0.5, 0.25]], "relaxed_in": "r²SCAN", "starting_structure": "a guess, made by putting other elements into another crystal's structure, and relaxing or resizing it with learned potentials"}, "ground_state": {"method": "r²SCAN", "program": "dft", "energy_above_hull_meV_per_atom": 0, "magnetic_order": "none"}, "run_times": {"this_property": ["r²SCAN relaxation in a fixed cell for the elastic constants, 5 runs (14 atoms, 4×4×4 k-mesh): from 11 s to 72 s (both of those: 4 steps) on 16 vCPUs (Intel Xeon), summing to 2.3 min."]}}